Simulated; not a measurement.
{"formula": "Fr2NaCmI6", "space_group": "Fm-3m", "property": "orbital make-up of the electronic states", "method": {"name": "r²SCAN+rVV10, with Löwdin's projections of the states", "program": "our DFT code", "known_error": "In our tests on 61 crystals, our DFT code and VASP agreed within 0.05 eV on a centre and 1 point on a share nine times in ten, but another choice of orbitals often changes a share by 10 to 60% of itself, and typically moves a centre by 0.1 eV, or by 0.3 for an early metal's d and 0.7 for a metal's p."}, "notes": ["Our DFT code projects the states on free atoms' orbitals, made orthogonal by Löwdin's method, and our own script averages over energy, so counts and shares are approximate.", "A shell's centre is the mean energy of the middle 80% of its filled states, over all its element's atoms, and its marks are the means around their 10% and 90% points. Its count includes its share of the bonds, so a formally empty shell has one too.", "Energies are from the valence-band top, and states are counted down to −12 eV, or −17 for Cm 6d and I 5p. A shell may have gaps between its marks, so its centre is a mean and needn't be a level. Weight in a distant band can pull a mark far out, and the centre too.", "In reality the 5f states of Cm are much changed by spin–orbit coupling and by correlation, which are left out, so their figures are only a rough guide.", "The shares of the highest filled and the lowest empty state are means over any states that are degenerate with them. Those within 0.3 eV can differ, since a flatter band nearby can outweigh that state.", "The rest of the states lies in shells that aren't named, such as most elements' outer s, or in no orbital, as between the atoms. Most metals' empty p shells aren't projected on, so their neighbours' counts and shares take in part of that weight.", "The d shell of Cm is wide enough to take in part of the neighbours' states, so its weight in the filled states can be too high.", "These states are calculated without spin–orbit coupling, which would split I 5p.", "The remaining notes are on the crystal's structure and ground state.", "Nearly all the compounds of Cm and Fr from which the hull is built are copies of like elements' compounds, so a missing competing phase is likelier than usual.", "The gap of a halide in r²SCAN+rVV10 is typically 25 to 35% too narrow, by our tests.", "With spin–orbit coupling a gap in r²SCAN+rVV10 is usually too narrow, so it needn't be nearer the real one than the gap without.", "r²SCAN+rVV10 can choose the wrong magnetic order, or give one to a crystal that really has none."], "caution": "The crystal's structure or ground state is in some doubt; see the notes after the results.", "values": {"filled_shells": {"Cm 6d": {"electrons_per_atom": 1.9, "centre_eV": null, "lower_mark_eV": null, "upper_mark_eV": -1.1}, "Cm 5f": {"electrons_per_atom": 7.2, "centre_eV": -2.41, "lower_mark_eV": -2.6, "upper_mark_eV": -1.7}, "I 5p": {"electrons_per_atom": 5.5, "centre_eV": -1.13, "lower_mark_eV": -2.2, "upper_mark_eV": -0.3}}, "shares_within_0.3_eV_of_the_valence_band_top_percent": {"I 5p": 96, "Cm 5f": 2, "the rest": 1}, "shares_within_0.3_eV_of_the_conduction_band_bottom_percent": {"Cm 5f": 96, "I 5p": 2, "the rest": 2}, "shares_of_the_highest_filled_state_percent": {"I 5p": 100}, "shares_of_the_lowest_empty_state_percent": {"Cm 5f": 98, "the rest": 2}, "other_spins_edge_below_the_valence_band_top_eV": 0.0, "other_spins_edge_above_the_conduction_band_bottom_eV": 0.73, "top_and_bottom_have_opposite_spins": false}, "structure": {"cell": {"a": 12.227}, "sites": [["Fr", "8c", 0.25, 0.25, 0.25], ["Na", "4a", 0, 0, 0], ["Cm", "4b", 0.5, 0.5, 0.5], ["I", "24e", 0.2509, 0, 0]], "relaxed_in": "r²SCAN+rVV10", "starting_structure": "a guess, made by putting other elements into another crystal's structure, with its cell estimated from like compounds, by learned potentials and a fit to DFT's volumes"}, "ground_state": {"method": "r²SCAN+rVV10", "program": "our DFT code", "energy_above_hull_meV_per_atom": 2, "magnetic_order": "ferromagnetic", "kind_of_order_is_decided_in_this_method": false}, "notes_on_the_results": {"notes": ["Part of Cm 6d lies far down, among the s bands, which pull its lower mark down to −11.3 eV, and can pull its centre too, which comes out at −2.85 eV, so neither is given as a value.", "The remaining notes are on the crystal's structure and ground state.", "The magnetic order is undecided, since the lowest states are too close to rank with confidence. The spins lie 8.6 Å or more apart and hardly couple, so they would be paramagnetic at all but the lowest temperatures."]}, "run_times": {"this_property": ["Our DFT code, r²SCAN+rVV10 single point with density of states (10 atoms, 4×4×4 k-mesh, 8×8×8 k-mesh for the density of states, spin-polarised): 75 s on 16 vCPUs (Intel Xeon)."]}}